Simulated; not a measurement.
{"series": "Local modes of N on a site of As paired with another defect, in zinc-blende GaAs", "what_changes": "the partner, with the pair's charge", "about": "These values are gathered from the members' own records, and the series may have further members that aren't given here. A pair of members is compared in the methods that have both. The methods disagree on it if two put it in opposite orders, each by more than any stated margin, and it's otherwise too close to tell if one is within that margin. Signs are counted likewise. A percentage is null where the mean size is within the margin. Agreement between methods doesn't show that they're right.", "quantities": [{"quantity": "the harmonic wavenumber of the highest local vibrational mode of the defect's light atoms and their neighbours, in cm⁻¹", "methods_and_checks": ["Plane-wave PAW DFT in VASP, by finite displacements, in cells of 64 to 224 sites. Each method relaxes the defect itself, on one fixed lattice. A mode counts as local only outside the host's phonon bands, so a defect with none may still vibrate faster than one whose mode lies in a gap between them. Another method's value is for the mode that is highest in r²SCAN, though it may not be that method's own highest. It's r²SCAN's value times their ratio, which may be from a smaller cell or fewer k-points. A small v is a vacancy. For modes of heavier atoms, r²SCAN passed a check against 45 measured lines in semiconductors, with none in an oxide. It found no mode for one. Its harmonic values of the rest were 2.0% off on average and 9% at worst, and its changes between defects in one host were 8% off, with the right sign in 269 of the 270 that were over 3%. HSE06 was about 2% off, and PBEsol and RPBE 3 to 4% too low."], "members": [{"member": "N_As–v_As(+1)", "note": "In r²SCAN it lies 83% above the host's phonon bands. The light atom with the largest share is N (92%), which is nearest to Ga at 1.98 Å and Ga at 2.10 Å.", "r²SCAN": 522.0, "HSE06": 530.0, "PBEsol": 504.0, "RPBE": 503.0}, {"member": "N_As–v_As(+3)", "note": "In r²SCAN it lies 87% above the host's phonon bands. The light atom with the largest share is N (92%), which is nearest to Ga at 1.97 Å and Ga at 2.09 Å.", "r²SCAN": 534.0, "HSE06": 543.0, "PBEsol": 520.0, "RPBE": 520.0}, {"member": "N_As–v_As(-1)", "note": "In r²SCAN it lies 65% above the host's phonon bands. The light atom with the largest share is N (94%), which is nearest to Ga at 2.05 Å and Ga at 2.06 Å.", "r²SCAN": 471.0, "HSE06": 478.0, "PBEsol": 454.0, "RPBE": 457.0}, {"member": "N_As–v_Ga(-1)", "note": "In r²SCAN it lies 114% above the host's phonon bands. The light atom with the largest share is N (92%), which is nearest to Ga at 1.93 Å and Ga at 1.93 Å. Its spin is undecided.", "r²SCAN": 611.0, "HSE06": 626.0, "PBEsol": 604.0, "RPBE": 594.0}, {"member": "N_As–v_Ga(-3)", "note": "In r²SCAN it lies 117% above the host's phonon bands. The light atom with the largest share is N (92%), which is nearest to Ga at 1.93 Å and Ga at 1.93 Å.", "r²SCAN": 620.0, "HSE06": 629.0, "PBEsol": 604.0, "RPBE": 595.0}, {"member": "Be_Ga–N_As(-1)", "note": "In r²SCAN it lies 86% above the host's phonon bands. The light atom with the largest share is N (58%), which is nearest to Be at 1.78 Å and Ga at 2.08 Å.", "r²SCAN": 531.0, "HSE06": 540.0, "PBEsol": 553.0, "RPBE": 567.0}, {"member": "N_As–O_As(+1)", "note": "In r²SCAN it lies 85% above the host's phonon bands. The light atom with the largest share is N (92%), which is nearest to Ga at 1.97 Å and Ga at 2.10 Å.", "r²SCAN": 527.0, "HSE06": 539.0, "PBEsol": 509.0, "RPBE": 504.0}, {"member": "Mg_Ga–N_As(-1)", "note": "In r²SCAN it lies 71% above the host's phonon bands. The light atom with the largest share is N (94%), which is nearest to Ga at 2.03 Å and Ga at 2.03 Å.", "r²SCAN": 489.0, "HSE06": 503.0, "PBEsol": 481.0, "RPBE": 482.0}, {"member": "N_As–Si_As(-1)", "note": "In r²SCAN it lies 63% above the host's phonon bands. The light atom with the largest share is N (93%), which is nearest to Ga at 2.06 Å and Ga at 2.08 Å.", "r²SCAN": 466.0, "HSE06": 475.0, "PBEsol": 454.0, "RPBE": 458.0}, {"member": "N_As–Si_Ga(-1)", "note": "In r²SCAN it lies 188% above the host's phonon bands. The light atom with the largest share is N (75%), which is nearest to Si at 1.72 Å and Ga at 1.97 Å.", "r²SCAN": 822.0, "HSE06": 830.0, "PBEsol": 791.0, "RPBE": 797.0}, {"member": "N_As–S_As(+1)", "note": "In r²SCAN it lies 66% above the host's phonon bands. The light atom with the largest share is N (94%), which is nearest to Ga at 2.05 Å and Ga at 2.09 Å.", "r²SCAN": 474.0, "HSE06": 480.0, "PBEsol": 458.0, "RPBE": 463.0}, {"member": "Cu_Ga–N_As(-2)", "note": "In r²SCAN it lies 85% above the host's phonon bands. The light atom with the largest share is N (93%), which is nearest to Ga at 2.00 Å and Ga at 2.00 Å.", "r²SCAN": 527.0, "HSE06": 544.0, "PBEsol": 508.0, "RPBE": 512.0}, {"member": "N_As–Zn_Ga(-1)", "note": "In r²SCAN it lies 73% above the host's phonon bands. The light atom with the largest share is N (94%), which is nearest to Ga at 2.03 Å and Ga at 2.03 Å.", "r²SCAN": 492.0, "HSE06": 501.0, "PBEsol": 476.0, "RPBE": 483.0}, {"member": "Ga_As–N_As(-1)", "note": "In r²SCAN it lies 68% above the host's phonon bands. The light atom with the largest share is N (94%), which is nearest to Ga at 2.05 Å and Ga at 2.08 Å. A small gap between its levels may soften it.", "r²SCAN": 480.0, "HSE06": 489.0, "PBEsol": 471.0, "RPBE": 478.0}, {"member": "Ga_As–N_As(-2)", "note": "In r²SCAN it lies 69% above the host's phonon bands. The light atom with the largest share is N (94%), which is nearest to Ga at 2.04 Å and Ga at 2.07 Å.", "r²SCAN": 482.0, "HSE06": 487.0, "PBEsol": 469.0, "RPBE": 474.0}, {"member": "Ga_As–N_As(0)", "note": "In r²SCAN it lies 68% above the host's phonon bands. The light atom with the largest share is N (94%), which is nearest to Ga at 2.05 Å and Ga at 2.06 Å. Its spin is undecided. A small gap between its levels may soften it.", "r²SCAN": 478.0, "HSE06": 491.0, "PBEsol": 481.0, "RPBE": 483.0}, {"member": "As_Ga–N_As(0)", "note": "In r²SCAN it lies 118% above the host's phonon bands. The light atom with the largest share is N (92%), which is nearest to Ga at 1.92 Å and Ga at 1.92 Å.", "r²SCAN": 622.0, "HSE06": 633.0, "PBEsol": 594.0, "RPBE": 588.0}, {"member": "N_As–Se_As(+1)", "note": "In r²SCAN it lies 68% above the host's phonon bands. The light atom with the largest share is N (94%), which is nearest to Ga at 2.04 Å and Ga at 2.09 Å.", "r²SCAN": 478.0, "HSE06": 486.0, "PBEsol": 462.0, "RPBE": 471.0}, {"member": "N_As–Sn_Ga(-1)", "note": "In r²SCAN it lies 112% above the host's phonon bands. The light atom with the largest share is N (91%), which is nearest to Ga at 1.93 Å and Ga at 1.93 Å.", "r²SCAN": 606.0, "HSE06": 638.0}, {"member": "N_As–Sn_Ga(0)", "note": "In r²SCAN it lies 67% above the host's phonon bands. The light atom with the largest share is N (92%), which is nearest to Ga at 2.03 Å and Ga at 2.03 Å.", "r²SCAN": 476.0, "HSE06": 485.0, "PBEsol": 455.0, "RPBE": 460.0}, {"member": "N_As–Te_As(+1)", "note": "In r²SCAN it lies 69% above the host's phonon bands. The light atom with the largest share is N (94%), which is nearest to Ga at 2.03 Å and Ga at 2.09 Å.", "r²SCAN": 483.0, "HSE06": 489.0, "PBEsol": 472.0, "RPBE": 474.0}], "agreement": {"margin": 10.0, "all methods": {"on_each_member's_sign": {"agree": 21, "disagree": 0}, "on_each_pair's_order": {"agree": 155, "disagree": 0, "too_close_to_tell": 55}}, "HSE06 against r²SCAN": {"on_each_member's_sign": {"agree": 21, "disagree": 0}, "on_each_pair's_order": {"agree": 158, "disagree": 0, "too_close_to_tell": 52}, "mean_difference": 10.7, "mean_absolute_difference_as_percent_of_the_mean_size": 2.0, "mean_absolute_difference_in_changes_between_members_as_percent_of_their_mean_size": 6.5}, "PBEsol against r²SCAN": {"on_each_member's_sign": {"agree": 20, "disagree": 0}, "on_each_pair's_order": {"agree": 139, "disagree": 0, "too_close_to_tell": 51}, "mean_difference": -13.2, "mean_absolute_difference_as_percent_of_the_mean_size": 3.0, "mean_absolute_difference_in_changes_between_members_as_percent_of_their_mean_size": 14.0}, "RPBE against r²SCAN": {"on_each_member's_sign": {"agree": 20, "disagree": 0}, "on_each_pair's_order": {"agree": 140, "disagree": 0, "too_close_to_tell": 50}, "mean_difference": -11.1, "mean_absolute_difference_as_percent_of_the_mean_size": 2.9, "mean_absolute_difference_in_changes_between_members_as_percent_of_their_mean_size": 18.0}}}]}